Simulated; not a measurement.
{"formula": "Y2Se2S", "space_group": "Cmcm", "property": "phonon spectrum", "method": {"name": "harmonic phonons by finite displacements in r²SCAN", "program": "The DFT code for the forces and phonopy 4.13 for the interpolation, with our own scripts for the force constants and sums", "known_error": "In our tests of r²SCAN on insulators without moments, the highest optical frequency at Γ, without any longitudinal shift, was typically 1.3% from the measured one (91 crystals) and the entropy at 298 K 1.2% (62), with nine in ten within about 6 and 4%, but one soft polar mode was 30% too low."}, "notes": ["The force constants are from frozen waves at 14 distinct wavevectors, on a superlattice that is at least 15 Å across.", "The LO–TO splitting is from Born charges and ε∞ found by perturbation theory with r²SCAN.", "The optical frequencies at Γ are without the shift of the longitudinal modes.", "The sums over the modes are given whether or not the crystal survives to each temperature, and leave out anharmonicity and thermal expansion.", "An instability between the calculated wavevectors could be missed, as could a weak one to a uniform strain.", "The Debye temperature is that of a Debye spectrum with the same mean frequency, and can lie far from the usual one, which rests on the sound waves.", "The dispersion's lines are in the reciprocal axes of the conventional cell, and run from Γ up to the wave that doubles the primitive cell. A point with * is interpolated, which is least sure for the lowest branches, and can make a real mode imaginary. At ζ = 0 the longitudinal modes have their shift for that direction.", "Wavevectors q are in the reciprocal axes of the conventional cell. After ≡ comes the shortest equivalent one."], "values": {"has_imaginary_modes": false, "highest_frequency_cm-1": 337, "optical_frequencies_at_gamma_cm-1": [57, 65, 78, 86, 95, 96, 113, 117, 118, 132, 136, 138, 148, 149, 151, 160, 176, 180, 187, 198, 213, 216, 221, 264, 271, 300, 321], "highest_longitudinal_frequency_at_gamma_cm-1": 337, "frequencies_at_zone_boundary_cm-1": {"q = (0, 0, 1/2)": [36, 36, 44, 44, 66, 66, 92, 92, 106, 106, 123, 123, 138, 138, 147, 147, 157, 157, 174, 174, 180, 180, 202, 202, 219, 219, 267, 267, 331, 331], "q = (1, 0, 0) ≡ (0, 1, 0)": [41, 61, 69, 69, 70, 71, 74, 86, 89, 103, 106, 117, 123, 132, 132, 141, 148, 160, 160, 166, 201, 202, 207, 209, 218, 220, 292, 298, 300, 314], "q = (1, 0, 1/2) ≡ (0, 1, 1/2)": [58, 58, 70, 70, 76, 76, 76, 76, 91, 91, 118, 118, 133, 133, 141, 141, 158, 158, 160, 160, 185, 185, 213, 213, 219, 219, 280, 280, 319, 319], "q = (1/2, 1/2, 1/2)": [72, 72, 88, 88, 96, 96, 100, 100, 110, 110, 117, 117, 137, 137, 153, 153, 170, 170, 175, 175, 178, 178, 208, 208, 246, 246, 252, 252, 309, 309], "q = (1/2, 1/2, 0)": [72, 78, 80, 88, 94, 94, 98, 99, 100, 114, 115, 118, 135, 140, 149, 157, 160, 170, 172, 177, 186, 190, 194, 220, 246, 247, 249, 261, 298, 310]}, "dispersion_cm-1": {"(ζ, 0, 0)": {"ζ = 0": [0, 0, 0, 57, 65, 78, 86, 95, 96, 113, 117, 118, 132, 136, 138, 148, 149, 151, 176, 180, 187, 194, 198, 213, 221, 264, 271, 280, 300, 321], "ζ = 1/2": [74, 76, 81, 88, 93, 94, 96, 99, 105, 114, 114, 122, 131, 135, 149, 158, 161, 168, 174, 178, 180, 194, 204, 213, 246, 247, 249, 261, 298, 310], "ζ = 1": [41, 61, 69, 69, 70, 71, 74, 86, 89, 103, 106, 117, 123, 132, 132, 141, 148, 160, 160, 166, 201, 202, 207, 209, 218, 220, 292, 298, 300, 314]}, "(0, ζ, 0)": {"ζ = 0": [0, 0, 0, 57, 65, 78, 86, 95, 96, 117, 118, 122, 132, 136, 142, 148, 149, 151, 160, 176, 180, 187, 210, 216, 221, 236, 271, 300, 307, 321], "ζ = 1/2": [29, 39, 60, 62, 64, 83, 83, 89, 90, 91, 108, 116, 132, 137, 139, 148, 153, 158, 160, 171, 182, 200, 207, 217, 221, 223, 282, 300, 304, 318], "ζ = 1": [41, 61, 69, 69, 70, 71, 74, 86, 89, 103, 106, 117, 123, 132, 132, 141, 148, 160, 160, 166, 201, 202, 207, 209, 218, 220, 292, 298, 300, 314]}, "(0, 0, ζ)": {"ζ = 0": [0, 0, 0, 57, 70, 78, 86, 95, 96, 113, 117, 132, 136, 138, 148, 148, 149, 151, 160, 176, 180, 198, 203, 213, 216, 221, 264, 271, 321, 337], "ζ = 1/4*": [19, 21, 41, 51, 64, 76, 89, 93, 94, 116, 126, 128, 130, 140, 148, 148, 153, 154, 159, 176, 179, 196, 203, 205, 217, 220, 265, 270, 324, 336], "ζ = 1/2": [36, 36, 44, 44, 66, 66, 92, 92, 106, 106, 123, 123, 138, 138, 147, 147, 157, 157, 174, 174, 180, 180, 202, 202, 219, 219, 267, 267, 331, 331]}}, "density_of_states": {"bin_width_cm-1": 20, "percent_of_modes": [0, 1, 3, 8, 15, 10, 10, 8, 13, 8, 4, 3, 6, 4, 1, 5, 1]}, "mean_frequency_cm-1": 157, "mean_frequency_by_element_cm-1": {"Y": 136, "Se": 134, "S": 245}, "debye_temperature_of_the_mean_frequency_K": 301, "widest_gap_cm-1": 0, "zero_point_energy_meV_per_atom": 29.2, "vibrational_free_energy_meV_per_atom": {"50 K": 29, "100 K": 24, "200 K": 4, "298 K": -28, "600 K": -167, "1000 K": -412}, "vibrational_entropy_J_per_K_mol_atoms": {"50 K": 3.9, "100 K": 12.5, "200 K": 26.1, "298 K": 35.3, "600 K": 52.2, "1000 K": 64.9}, "isochoric_heat_capacity_J_per_K_mol_atoms": {"50 K": 8.1, "100 K": 16.6, "200 K": 22.1, "298 K": 23.6, "600 K": 24.6, "1000 K": 24.8}, "isochoric_specific_heat_at_298_K_J_per_g_K": 0.321, "mean_on_site_force_constant_N_per_m": {"Y": 115, "Se": 94, "S": 122}, "rms_displacement_along_one_axis_at_298_K_Å": {"Y": 0.092, "Se": 0.094, "S": 0.089}, "rms_displacement_along_one_axis_at_0_K_Å": {"Y": 0.041, "Se": 0.043, "S": 0.05}, "rms_displacement_by_axis_at_298_K_Å": {"Y": {"a": 0.084, "b": 0.09, "c": 0.1}, "Se": {"a": 0.082, "b": 0.09, "c": 0.109}, "S": {"a": 0.096, "b": 0.089, "c": 0.082}}}, "structure": {"cell": {"a": 3.969, "b": 13.076, "c": 9.535}, "sites": [["Y", "4a", 0, 0, 0], ["Y", "4c", 0, 0.2622, 0.25], ["Se", "8f", 0, 0.3521, 0.5669], ["S", "4c", 0, 0.9044, 0.25]], "relaxed_in": "r²SCAN", "starting_structure": "a guess, made by putting other elements into another crystal's structure, and relaxing or resizing it with learned potentials"}, "ground_state": {"method": "r²SCAN", "program": "dft", "energy_above_hull_meV_per_atom": 13, "magnetic_order": "none"}, "notes_on_the_results": {"notes": ["The zone's boundary is listed only where a wave doubles the cell. The softest mode there has 50% of its kinetic energy on Y and 44% on Se, and moves the atoms mostly along a. Y moves furthest.", "The spectrum has no gap wider than 6 cm⁻¹.", "The remaining notes are on the crystal's structure and ground state.", "At its size, the gap in r²SCAN is typically 20 to 40% too narrow, by our tests, and can be under half the real one."]}, "run_times": {"this_property": ["r²SCAN single point (10 atoms, 384 k-points): 27 s on 4 vCPUs (Intel Xeon).", "r²SCAN single point, 102 runs: from 14 s (10 atoms, 384 k-points) to 5.8 min (40 atoms, 96 k-points) on 16 vCPUs, summing to 3.2 h.", "r²SCAN DFPT permittivity and Born charges with their ground state (10 atoms, 96 k-points, further k-points of its own for the field's response): 26 s on 16 vCPUs (AMD EPYC).", "phonopy, phonon spectrum and thermal properties from given force constants (10 atoms): 3 s on 4 vCPUs (AMD EPYC).", "phonopy, phonon density of states from given force constants (10 atoms): 2 s on 4 vCPUs (AMD EPYC).", "phonopy, phonon dispersion from given force constants (10 atoms): 2 s on 4 vCPUs (AMD EPYC).", "Together these used 51 vCPU-hours."]}}